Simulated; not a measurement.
{"material": "P6₃mc GaN(11-20) on Cmcm Ta₃N₅(110)", "family": "junctions of semiconductors and insulators", "design": {"substrate": "Ta3N5", "film": "GaN", "fit": 1}, "method": "One abrupt interface between two stoichiometric slabs in vacuum, at 0 K, with the film strained to the substrate. Indices are on the axes of each space group's standard setting. Each crystal was relaxed beforehand in r²SCAN+rVV10 in VASP. The learned potential PET-MAD ranked its faces and endings, and with D3 chose the arrangement, and but for magnetic metals and some other magnets set the film's thinning and inner displacements and each slab's far face, which DFT holds as they are. r²SCAN+rVV10 in our DFT code (PAW, 480 eV, dipole correction) relaxed up to 6 Å on each side of the interface, and the same atoms of each slab alone, for up to three pairs of endings. The values are those of the pair with the highest work of separation less the cost of its two cuts, which is the potential's less what the bare slabs gain in DFT. Band edges are those of the unstrained bulk crystals in HSE06, plus any spin–orbit shift from r²SCAN in VASP, lined up by the atoms' potentials in each slab's middle, and followed to the interface along any field there.", "check_against_measurements": {"summary": "The valence offsets were compared with published measurements on 103 pairs, whatever face was measured, and the conduction offsets on 40, many of them derived from measured gaps. They were 0.91 and 0.93 eV off (root mean square). Half of the valence offsets were within 0.38 eV, but 19 missed by over 1 eV, and the worst by 3.9 eV. Sorted afterwards, those with a face that is said to be made neutral by a partly filled plane, or with a warning of a field, did no better than predicting no change, and those with a gap of over 6 eV were about 1.2 eV off. The work and the dipole are unchecked. About a fifth of the library was added after this comparison: most of its magnets, ordered alloys and semimetals, every crystal of over 24 atoms, and those with Pr, Nd or a noble gas.", "properties": {"valence offset": {"bar": "missed, with a mean error in a change of 0.92 eV, against a bar of 0.35 and 1.76 for predicting no change", "least_change_taken_as_resolved": "0.95 eV"}, "conduction offset": {"bar": "missed, with a mean error in a change of 0.70 eV, against a bar of 0.35 and 1.42 for predicting no change", "least_change_taken_as_resolved": "0.95 eV"}}}, "known_limit": "Our DFT code often warns that a k-mesh, which is shifted off Γ, lacks the crystal's symmetry. For 107 bulk crystals with that warning, the HSE06 gaps were within 0.1 eV of VASP's. Its effect on the slabs is untested.", "warnings": ["Nothing tests how far the two crystals would react in time, or whether this interface could be grown. Other faces, endings or oxygen contents can give very different values."], "substrate": {"formula": "Ta3N5", "space_group": "Cmcm", "lattice_lengths_A": [3.874, 10.24, 10.272], "face": "(110)", "cells_in_the_ending": 1, "outer_planes_before_relaxing": "N₃, Ta₃ at 0.6 Å, N₂ at 0.9 Å, N₂ at 1.3 Å", "on_the_relaxed_bare_face": "each element's outermost atom lies at a depth of 0.0 Å for N and 0.5 Å for Ta", "hse06_gap_eV": 2.24, "r2scan_rvv10_gap_without_spin_orbit_coupling_eV": 1.58, "spin_orbit_coupling_included": true, "bare_ionisation_energy_eV": 6.24, "bare_electron_affinity_eV": 4.01}, "film": {"formula": "GaN", "space_group": "P6_3mc", "lattice_lengths_A": [3.182, 3.182, 5.183], "face": "(11-20)", "cells_in_the_ending": 1, "outer_planes_before_relaxing": "Ga₂N₂, Ga₂N₂ at 1.6 Å", "on_the_relaxed_bare_face": "each element's outermost atom lies at a depth of 0.0 Å for N and 0.2 Å for Ga", "note": "The lattice lengths are the unstrained crystal's, and the bare levels the strained film's.", "hse06_gap_eV": 3.2, "r2scan_rvv10_gap_without_spin_orbit_coupling_eV": 2.32, "spin_orbit_coupling_included": true, "bare_ionisation_energy_eV": 6.6, "bare_electron_affinity_eV": 3.4}, "fit": "2 cells of GaN(11-20) on 1 of Ta₃N₅(110), with [1-100] along [1-10], in 56.2 Å² and 208 atoms; the film is strained by −0.7% and −0.9% in the plane and +0.6% along its normal", "values": {"valence_offset_eV": 0.18, "conduction_offset_eV": 1.15, "work_of_separation_J_per_m2": 1.67, "shortest_distance_across_A": 1.93, "interface_dipole_eV": 0.54, "alignment": "staggered (type II), with the lower conduction edge in Ta₃N₅ and the higher valence edge in GaN"}, "standard_errors": {}, "definitions": {"valence_offset_eV": "The film's valence edge less the substrate's.", "conduction_offset_eV": "The film's conduction edge less the substrate's.", "work_of_separation_J_per_m2": "The energy to part the interface into two relaxed slabs, with the film still strained.", "shortest_distance_across_A": "The shortest distance between an atom of the substrate and one of the film.", "interface_dipole_eV": "How far joining raises the film's levels against the substrate's, from where a common vacuum level puts them."}, "search": ["the learned potential PET-MAD, with D3's dispersion, relaxed 32 placings, and has a work of separation of 1.71 J/m² for this one", "Ta₃N₅ ends, before relaxing and in one cell of its face, in N₃, Ta₃ at 0.6 Å, N₂ at 0.9 Å, N₂ at 1.3 Å", "GaN ends, before relaxing and in one cell of its face, in Ga₂N₂, Ga₂N₂ at 1.6 Å"], "other_endings": [], "bonding": "shortest distance across 1.93 Å (Ga–N, the film's atom first); contacts within 1.17 times their covalent radii and 0.7 Å of both atoms' shortest: Ga–N 7.1 per nm² at 1.93–2.15 Å, N–Ta 5.3 per nm² at 2.17–2.32 Å", "structure": {"cell_A": [[5.474, 0.0, 0.0], [0.0, 10.272, 0.0], [0.0, 0.0, 56.0]], "symbols": "N N N Ta Ta Ta N N N N Ta Ta Ta N N N N N N Ta Ta Ta N N N N Ta Ta Ta N N N N N N Ta Ta Ta N N N N Ta Ta Ta N N N N N N Ta Ta Ta N N N N Ta Ta Ta N N N N N N Ta Ta Ta N N N N Ta Ta Ta N N N N N N Ta Ta Ta N N N N Ta Ta Ta N N N N N N Ta Ta Ta N N N N Ta Ta Ta N N N Ga Ga N N Ga Ga N N Ga Ga N N Ga Ga N N Ga Ga N N Ga Ga N N Ga Ga N N Ga Ga N N Ga Ga N N Ga Ga N N Ga Ga N N Ga Ga N N Ga Ga N N Ga Ga N N Ga Ga N N Ga Ga N N Ga Ga N N Ga Ga N N Ga Ga N N Ga Ga N N Ga Ga N N Ga Ga N N Ga Ga N N Ga Ga N N", "substrate_atoms": 112, "positions_from_the_learned_potential_A": [[0.02, 9.51, 6.53], [0.02, 5.9, 6.53], [0.72, 2.57, 6.83], [0.86, 7.7, 7.06], [1.36, 4.5, 7.25], [1.37, 0.64, 7.25], [2.43, 9.01, 7.37], [2.42, 6.4, 7.37], [3.3, 1.21, 7.73], [3.3, 3.93, 7.73], [4.07, 5.76, 8.01], [4.07, 9.65, 8.01], [4.64, 2.57, 8.28], [5.16, 7.7, 8.55], [0.37, 0.75, 8.82], [0.37, 4.38, 8.82], [3.91, 9.51, 10.12], [3.91, 5.9, 10.12], [4.57, 2.57, 10.38], [4.96, 7.7, 10.58], [0.09, 4.53, 10.81], [0.09, 0.61, 10.81], [0.92, 9.05, 11.16], [0.92, 6.36, 11.16], [1.83, 1.22, 11.43], [1.83, 3.91, 11.43], [2.66, 5.75, 11.74], [2.66, 9.66, 11.74], [3.27, 2.57, 11.97], [3.65, 7.7, 12.12], [4.33, 0.76, 12.38], [4.33, 4.38, 12.38], [2.53, 9.52, 13.76], [2.53, 5.89, 13.76], [3.21, 2.57, 14.02], [3.6, 7.7, 14.17], [4.2, 4.52, 14.4], [4.2, 0.62, 14.4], [5.03, 9.05, 14.71], [5.03, 6.36, 14.71], [0.46, 1.22, 15.05], [0.46, 3.91, 15.05], [1.29, 5.75, 15.37], [1.29, 9.66, 15.37], [1.89, 2.57, 15.6], [2.28, 7.7, 15.74], [2.96, 0.76, 16.0], [2.96, 4.38, 16.0], [1.16, 9.52, 17.39], [1.16, 5.89, 17.39], [1.84, 2.57, 17.65], [2.23, 7.7, 17.79], [2.83, 4.52, 18.02], [2.83, 0.62, 18.02], [3.66, 9.05, 18.33], [3.66, 6.36, 18.33], [4.56, 1.22, 18.68], [4.56, 3.91, 18.68], [5.39, 5.75, 18.99], [5.39, 9.66, 18.99], [0.52, 2.57, 19.22], [0.91, 7.7, 19.36], [1.59, 0.76, 19.62], [1.59, 4.38, 19.62], [5.26, 9.52, 21.01], [5.26, 5.89, 21.01], [0.47, 2.57, 21.27], [0.86, 7.7, 21.42], [1.46, 4.52, 21.64], [1.46, 0.62, 21.64], [2.29, 9.05, 21.96], [2.29, 6.36, 21.96], [3.19, 1.22, 22.3], [3.19, 3.91, 22.3], [4.02, 5.75, 22.61], [4.02, 9.66, 22.61], [4.63, 2.57, 22.84], [5.01, 7.7, 22.99], [0.22, 0.76, 23.25], [0.22, 4.38, 23.25], [3.89, 9.52, 24.63], [3.89, 5.89, 24.63], [4.58, 2.57, 24.89], [4.96, 7.7, 25.04], [0.09, 4.52, 25.27], [0.09, 0.62, 25.27], [0.93, 9.05, 25.57], [0.93, 6.35, 25.54], [1.82, 1.23, 25.93], [1.8, 3.91, 25.95], [2.63, 5.74, 26.26], [2.64, 9.66, 26.28], [3.27, 2.55, 26.43], [3.72, 7.72, 26.64], [4.33, 0.78, 26.88], [4.3, 4.36, 26.84], [2.4, 9.42, 28.26], [2.4, 6.03, 28.22], [3.17, 2.53, 28.52], [3.57, 7.69, 28.58], [4.34, 4.52, 28.85], [4.3, 0.62, 28.94], [5.0, 9.1, 29.1], [4.99, 6.33, 29.09], [0.44, 1.35, 29.78], [0.53, 3.85, 29.45], [1.29, 5.74, 29.91], [1.28, 9.56, 29.98], [2.2, 2.58, 30.13], [1.57, 7.69, 30.46], [2.95, 0.52, 30.49], [2.94, 4.55, 30.39], [2.81, 6.99, 49.24], [1.35, 4.42, 49.24], [3.02, 5.19, 49.47], [1.14, 2.62, 49.47], [0.24, 7.12, 47.9], [3.92, 4.55, 47.9], [0.27, 5.18, 47.86], [3.9, 2.61, 47.86], [2.99, 7.11, 46.24], [1.17, 4.54, 46.24], [3.01, 5.17, 46.27], [1.15, 2.6, 46.27], [0.26, 7.12, 44.67], [3.9, 4.55, 44.67], [0.26, 5.18, 44.67], [3.9, 2.61, 44.67], [3.0, 7.12, 43.07], [1.17, 4.55, 43.06], [3.0, 5.18, 43.06], [1.16, 2.61, 43.07], [0.26, 7.12, 41.46], [3.9, 4.55, 41.46], [0.26, 5.18, 41.46], [3.9, 2.61, 41.46], [3.0, 7.12, 39.86], [1.17, 4.55, 39.86], [3.0, 5.18, 39.86], [1.16, 2.61, 39.86], [0.26, 7.12, 38.26], [3.9, 4.55, 38.26], [0.26, 5.18, 38.26], [3.9, 2.61, 38.26], [3.0, 7.12, 36.67], [1.17, 4.54, 36.66], [3.0, 5.17, 36.67], [1.15, 2.6, 36.64], [0.28, 7.1, 35.11], [3.91, 4.55, 35.08], [0.28, 5.15, 35.05], [3.85, 2.61, 35.05], [3.05, 7.13, 33.45], [1.19, 4.58, 33.4], [3.03, 5.18, 33.49], [1.07, 2.6, 33.3], [0.24, 7.28, 32.04], [4.03, 4.57, 31.97], [0.33, 5.35, 31.86], [3.78, 2.64, 31.87], [2.81, 1.85, 49.24], [1.35, 9.56, 49.24], [3.02, 0.05, 49.47], [1.14, 7.75, 49.47], [0.24, 1.98, 47.9], [3.92, 9.68, 47.9], [0.27, 0.04, 47.86], [3.9, 7.75, 47.86], [2.99, 1.98, 46.24], [1.17, 9.68, 46.24], [3.01, 0.03, 46.27], [1.15, 7.73, 46.27], [0.26, 1.98, 44.67], [3.9, 9.69, 44.67], [0.26, 0.04, 44.67], [3.9, 7.74, 44.67], [3.0, 1.98, 43.07], [1.17, 9.69, 43.06], [3.0, 0.04, 43.06], [1.16, 7.74, 43.07], [0.26, 1.98, 41.46], [3.9, 9.69, 41.46], [0.26, 0.04, 41.46], [3.9, 7.74, 41.46], [3.0, 1.98, 39.86], [1.17, 9.69, 39.86], [3.0, 0.04, 39.86], [1.16, 7.74, 39.86], [0.26, 1.98, 38.26], [3.9, 9.69, 38.26], [0.26, 0.04, 38.26], [3.9, 7.74, 38.26], [2.98, 1.98, 36.66], [1.17, 9.69, 36.68], [3.0, 0.04, 36.68], [1.18, 7.75, 36.69], [0.22, 2.0, 35.03], [3.92, 9.67, 35.09], [0.26, 0.06, 35.1], [3.93, 7.73, 35.11], [2.92, 1.98, 33.46], [1.19, 9.67, 33.55], [3.0, 0.06, 33.53], [1.24, 7.75, 33.6], [5.45, 1.75, 31.85], [3.88, 9.65, 31.94], [0.31, 10.14, 31.93], [3.95, 7.79, 31.94]], "relaxed_positions_A": [[0.02, 9.51, 6.53], [0.02, 5.9, 6.53], [0.72, 2.57, 6.83], [0.86, 7.7, 7.06], [1.36, 4.5, 7.25], [1.37, 0.64, 7.25], [2.43, 9.01, 7.37], [2.42, 6.4, 7.37], [3.3, 1.21, 7.73], [3.3, 3.93, 7.73], [4.07, 5.76, 8.01], [4.07, 9.65, 8.01], [4.64, 2.57, 8.28], [5.16, 7.7, 8.55], [0.37, 0.75, 8.82], [0.37, 4.38, 8.82], [3.91, 9.51, 10.12], [3.91, 5.9, 10.12], [4.57, 2.57, 10.38], [4.96, 7.7, 10.58], [0.09, 4.53, 10.81], [0.09, 0.61, 10.81], [0.92, 9.05, 11.16], [0.92, 6.36, 11.16], [1.83, 1.22, 11.43], [1.83, 3.91, 11.43], [2.66, 5.75, 11.74], [2.66, 9.66, 11.74], [3.27, 2.57, 11.97], [3.65, 7.7, 12.12], [4.33, 0.76, 12.38], [4.33, 4.38, 12.38], [2.53, 9.52, 13.76], [2.53, 5.89, 13.76], [3.21, 2.57, 14.02], [3.6, 7.7, 14.17], [4.2, 4.52, 14.4], [4.2, 0.62, 14.4], [5.03, 9.05, 14.71], [5.03, 6.36, 14.71], [0.46, 1.22, 15.05], [0.46, 3.91, 15.05], [1.29, 5.75, 15.37], [1.29, 9.66, 15.37], [1.89, 2.57, 15.6], [2.28, 7.7, 15.74], [2.96, 0.76, 16.0], [2.96, 4.38, 16.0], [1.16, 9.52, 17.39], [1.16, 5.89, 17.39], [1.84, 2.57, 17.65], [2.23, 7.7, 17.79], [2.83, 4.52, 18.02], [2.83, 0.62, 18.02], [3.66, 9.05, 18.33], [3.66, 6.36, 18.33], [4.56, 1.22, 18.68], [4.56, 3.91, 18.68], [5.39, 5.75, 18.99], [5.39, 9.66, 18.99], [0.52, 2.57, 19.22], [0.91, 7.7, 19.36], [1.59, 0.76, 19.62], [1.59, 4.38, 19.62], [5.26, 9.52, 21.01], [5.26, 5.89, 21.01], [0.47, 2.57, 21.27], [0.86, 7.7, 21.42], [1.46, 4.52, 21.64], [1.46, 0.62, 21.64], [2.29, 9.05, 21.96], [2.29, 6.36, 21.96], [3.19, 1.22, 22.3], [3.19, 3.91, 22.3], [4.02, 5.75, 22.61], [4.02, 9.66, 22.61], [4.63, 2.57, 22.84], [5.01, 7.7, 22.99], [0.22, 0.76, 23.25], [0.22, 4.38, 23.25], [3.89, 9.52, 24.63], [3.89, 5.89, 24.63], [4.58, 2.57, 24.89], [4.96, 7.7, 25.04], [0.09, 4.52, 25.27], [0.09, 0.62, 25.27], [0.93, 9.06, 25.57], [0.93, 6.35, 25.56], [1.81, 1.23, 25.94], [1.8, 3.91, 25.95], [2.63, 5.73, 26.26], [2.64, 9.68, 26.28], [3.27, 2.55, 26.44], [3.7, 7.72, 26.62], [4.33, 0.78, 26.88], [4.3, 4.36, 26.84], [2.45, 9.42, 28.28], [2.45, 6.01, 28.24], [3.19, 2.53, 28.53], [3.59, 7.69, 28.54], [4.32, 4.57, 28.84], [4.31, 0.59, 28.93], [5.06, 9.08, 29.05], [5.04, 6.36, 29.06], [0.44, 1.37, 29.78], [0.51, 3.85, 29.48], [1.28, 5.71, 29.95], [1.27, 9.55, 30.01], [2.23, 2.56, 30.13], [1.52, 7.69, 30.5], [2.97, 0.52, 30.49], [2.96, 4.54, 30.39], [2.81, 7.0, 49.26], [1.35, 4.43, 49.26], [3.02, 5.19, 49.49], [1.14, 2.62, 49.49], [0.24, 7.12, 47.92], [3.92, 4.55, 47.92], [0.26, 5.18, 47.88], [3.9, 2.62, 47.88], [2.99, 7.12, 46.26], [1.17, 4.55, 46.26], [3.01, 5.17, 46.29], [1.15, 2.6, 46.29], [0.26, 7.12, 44.69], [3.9, 4.56, 44.68], [0.26, 5.18, 44.68], [3.9, 2.61, 44.69], [2.99, 7.12, 43.08], [1.16, 4.56, 43.08], [3.0, 5.18, 43.08], [1.16, 2.61, 43.08], [0.26, 7.12, 41.48], [3.9, 4.56, 41.48], [0.26, 5.18, 41.48], [3.9, 2.61, 41.48], [2.99, 7.12, 39.88], [1.16, 4.56, 39.88], [3.0, 5.18, 39.88], [1.16, 2.61, 39.88], [0.26, 7.12, 38.28], [3.9, 4.56, 38.28], [0.26, 5.18, 38.28], [3.9, 2.61, 38.28], [3.0, 7.12, 36.69], [1.17, 4.55, 36.68], [3.0, 5.18, 36.69], [1.14, 2.61, 36.65], [0.28, 7.1, 35.13], [3.91, 4.56, 35.1], [0.28, 5.15, 35.07], [3.85, 2.62, 35.06], [3.05, 7.14, 33.46], [1.19, 4.59, 33.43], [3.03, 5.19, 33.5], [1.06, 2.61, 33.31], [0.24, 7.29, 32.06], [4.03, 4.56, 31.99], [0.34, 5.35, 31.87], [3.76, 2.63, 31.87], [2.81, 1.86, 49.26], [1.35, 9.56, 49.26], [3.02, 0.06, 49.49], [1.14, 7.76, 49.49], [0.24, 1.99, 47.92], [3.92, 9.69, 47.92], [0.26, 0.05, 47.88], [3.9, 7.75, 47.88], [2.99, 1.98, 46.26], [1.17, 9.68, 46.26], [3.01, 0.04, 46.29], [1.15, 7.74, 46.29], [0.26, 1.99, 44.69], [3.9, 9.69, 44.68], [0.26, 0.04, 44.68], [3.9, 7.75, 44.69], [2.99, 1.99, 43.08], [1.16, 9.69, 43.08], [3.0, 0.04, 43.08], [1.16, 7.75, 43.08], [0.26, 1.99, 41.48], [3.9, 9.69, 41.48], [0.26, 0.04, 41.48], [3.9, 7.75, 41.48], [2.99, 1.99, 39.88], [1.16, 9.69, 39.88], [3.0, 0.04, 39.88], [1.16, 7.75, 39.88], [0.26, 1.99, 38.28], [3.9, 9.69, 38.28], [0.26, 0.04, 38.28], [3.9, 7.75, 38.28], [2.98, 1.99, 36.68], [1.17, 9.7, 36.69], [3.0, 0.05, 36.7], [1.17, 7.75, 36.71], [0.21, 2.01, 35.04], [3.91, 9.68, 35.11], [0.26, 0.07, 35.11], [3.93, 7.74, 35.12], [2.91, 1.99, 33.47], [1.19, 9.67, 33.57], [2.99, 0.07, 33.54], [1.24, 7.76, 33.62], [5.44, 1.75, 31.85], [3.88, 9.66, 31.96], [0.31, 10.14, 31.93], [3.94, 7.79, 31.93]], "largest_force_eV_per_A": 0.076}, "run_times": ["structure search with the learned potential PET-MAD and D3 (208 atoms): 369 s on 16 vCPUs (Intel Xeon).", "r²SCAN+rVV10 potentials and edges of a bulk crystal in our DFT code, 2 runs (4 to 16 atoms): 6 s each on 16 vCPUs (AMD EPYC, Intel Xeon).", "HSE06 band edges of a bulk crystal in our DFT code, 2 runs (4 to 16 atoms): 9 to 13 s each on 16 vCPUs (AMD EPYC, Intel Xeon).", "r²SCAN+rVV10 relaxation of a slab in our DFT code, 3 runs (96 to 208 atoms): 111 to 500 s each on 16 vCPUs (AMD EPYC, Intel Xeon).", "r²SCAN+rVV10 single point of a slab in our DFT code, 3 runs (96 to 208 atoms): 31 to 189 s each on 16 vCPUs (AMD EPYC)."]}